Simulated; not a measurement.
{"formula": "Zr5Mn7", "space_group": "P-1", "property": "altermagnetism and spin splitting", "method": {"name": "r²SCAN", "program": "dft", "known_error": "Its classing of a given order agreed with a second analysis for all 137 antiferromagnets in our tests, so it is as sure as the calculated order and structure."}, "notes": ["The remaining notes are on the crystal's structure and ground state.", "A non-collinear magnetic order, of which none was calculated, may be lower.", "r²SCAN can give a metal moments that are too large, or that the real one lacks, and can choose the wrong order.", "r²SCAN's large moments on Mn made several metals' volumes over 5% too large in our tests."], "structure": {"cell": {"a": 5.267, "b": 5.303, "c": 8.7, "alpha": 89.6, "beta": 88.28, "gamma": 60.51}, "sites": [["Zr", "1a", 0, 0, 0], ["Zr", "2i", 0.3452, 0.3339, 0.9361], ["Zr", "2i", 0.3566, 0.3204, 0.564], ["Mn", "1b", 0, 0, 0.5], ["Mn", "2i", 0.1616, 0.6648, 0.2631], ["Mn", "2i", 0.166, 0.1898, 0.2577], ["Mn", "2i", 0.3435, 0.8259, 0.7404]], "relaxed_in": "r²SCAN", "starting_structure": "a guess, made by putting other elements into another crystal's structure, and relaxing or resizing it with learned potentials"}, "values": {"is_altermagnet": false, "largest_spin_moment_within_a_sphere_μB": 3.41}, "ground_state": {"method": "r²SCAN", "program": "dft", "energy_above_hull_meV_per_atom": 47, "magnetic_order": "antiferromagnetic"}, "notes_on_the_results": {"notes": ["In the calculated order, spins are opposed in all of the Mn2–Mn3 pairs at 2.51 Å and in all of the Mn3–Mn4 pairs at 2.54 Å. An element's sites are numbered as they come in the structure. The real crystal's pattern can be another.", "It isn't an altermagnet, since a translation takes one spin's atoms to the other's, which makes the two spins' bands the same at every k-point. None of the orders that were searched is one.", "The remaining notes are on the crystal's structure and ground state.", "The crystal's relaxation began in space group P-3m1 with 12 atoms in the primitive cell, and didn't keep that symmetry."]}}